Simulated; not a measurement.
{"formula": "La8CO4N3", "space_group": "R-3m", "property": "orbital make-up of the electronic states", "method": {"name": "r²SCAN, with Löwdin's projections of the states", "program": "our DFT code", "known_error": "In our tests on 61 crystals, our DFT code and VASP agreed within 0.05 eV on a centre and 1 point on a share nine times in ten, but another choice of orbitals often changes a share by 10 to 60% of itself, and typically moves a centre by 0.1 eV, or by 0.3 for an early metal's d and 0.7 for a metal's p."}, "notes": ["Our DFT code projects the states on free atoms' orbitals, made orthogonal by Löwdin's method, and our own script averages over energy, so counts and shares are approximate.", "A shell's centre is the mean energy of the middle 80% of its filled states, over all its element's atoms, and its marks are the means around their 10% and 90% points. Its count includes its share of the bonds, so a formally empty shell has one too.", "What a shell has below the lowest energy that is counted, as in the 2s bands of N, O and F, is left out, so its count can be short.", "Energies are from the Fermi level, and states are counted down to −12 eV. A shell may have gaps between its marks, so its centre is a mean and needn't be a level. Weight in a distant band can pull a mark far out, and the centre too.", "Densities of states are of both spins, and are converged to about 5%, except beside narrow peaks and in dips. Those at the Fermi level are averaged over about 0.1 eV, so beside a steep edge they take in its tail.", "The rest of the states lies in shells that aren't named, such as most elements' outer s, or in no orbital, as between the atoms. Most metals' empty p shells aren't projected on, so their neighbours' counts and shares take in part of that weight.", "The d shell of La is wide enough to take in part of the neighbours' states, so its weight in the filled states and at the Fermi level can be too high.", "The f shell of La is empty in the free atom, so its count is mixed in from other states, and its weight in the filled states and at the Fermi level depends much on the projection."], "structure": {"cell": {"a": 7.437, "c": 18.157}, "sites": [["La", "6c", 0, 0, 0.2524], ["La", "18h", 0.1671, 0.8329, 0.0821], ["C", "3a", 0, 0, 0], ["O", "3b", 0, 0, 0.5], ["O", "9d", 0.5, 0, 0.5], ["N", "9e", 0.5, 0, 0]], "relaxed_in": "r²SCAN", "starting_structure": "a guess, made by putting other elements into another crystal's structure, and relaxing or resizing it with learned potentials"}, "values": {"filled_shells": {"La 5d": {"electrons_per_atom": 1.5, "centre_eV": -2.84, "lower_mark_eV": -5.2, "upper_mark_eV": -0.5}, "La 4f": {"electrons_per_atom": 0.2, "centre_eV": -2.74, "lower_mark_eV": -4.9, "upper_mark_eV": -0.5}, "C 2p": {"electrons_per_atom": 3.1, "centre_eV": -1.45, "lower_mark_eV": -1.9, "upper_mark_eV": -1.2}, "O 2p": {"electrons_per_atom": 4.8, "centre_eV": -4.76, "lower_mark_eV": -5.0, "upper_mark_eV": -3.8}, "N 2p": {"electrons_per_atom": 4.0, "centre_eV": -2.73, "lower_mark_eV": -3.5, "upper_mark_eV": -2.4}}, "states_at_the_fermi_level_per_eV_per_atom": 0.28, "mean_states_per_eV_per_atom_in_ranges_from_the_fermi_level": {"−1.5 to 0 eV": 0.3, "−0.3 to 0 eV": 0.24, "0 to 0.3 eV": 0.31, "0 to 1.5 eV": 0.42}, "shares_at_the_fermi_level_percent": {"La 5d": 78, "La 4f": 12, "O 2p": 3, "N 2p": 3, "C 2p": 2, "the rest": 2}, "states_at_the_fermi_level_per_eV_per_atom_of_its_element": {"La 5d": 0.43, "La 4f": 0.069, "C 2p": 0.1, "O 2p": 0.036, "N 2p": 0.042}}, "ground_state": {"method": "r²SCAN", "program": "our DFT code", "energy_above_hull_meV_per_atom": 6, "magnetic_order": "none"}, "notes_on_the_results": {"notes": ["Within 1.5 eV of the Fermi level the density of states, per eV and atom and averaged over about 0.1 eV, is highest (1.10) at −1.40 eV. It stays above half of that from −1.63 to −1.27 eV, which reaches beyond those 1.5 eV. Within 1.5 eV of the Fermi level it is lowest (0.071) at −1.10 eV."]}, "run_times": {"this_property": ["Our DFT code, r²SCAN single point with density of states (16 atoms, 6×6×6 k-mesh, 11×11×11 k-mesh for the density of states): 40 s on 16 vCPUs (AMD EPYC)."]}}